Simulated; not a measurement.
{"material": "P-4m2 AlInAs₂(112) [zincblende (110)] on Imma Zn₂SnO₄(010) [spinel (110)]", "family": "junctions of semiconductors and insulators", "design": {"substrate": "Zn2SnO4", "film": "AlInAs2", "fit": 1}, "method": "One abrupt interface between two stoichiometric slabs in vacuum, at 0 K, with the film strained to the substrate. Indices are on the axes of each space group's standard setting. Each crystal was relaxed beforehand in r²SCAN+rVV10 in VASP. The learned potential PET-MAD ranked its faces and endings, and with D3 chose the arrangement, and but for magnetic metals and some other magnets set the film's thinning and inner displacements and each slab's far face, which DFT holds as they are. r²SCAN+rVV10 in our DFT code (PAW, 480 eV, dipole correction) relaxed up to 6 Å on each side of the interface, and the same atoms of each slab alone, for up to three pairs of endings. The values are those of the pair with the highest work of separation less the cost of its two cuts, which is the potential's less what the bare slabs gain in DFT. Band edges are those of the unstrained bulk crystals in HSE06, plus any spin–orbit shift from r²SCAN in VASP, lined up by the atoms' potentials in each slab's middle, and followed to the interface along any field there.", "check_against_measurements": {"summary": "The valence offsets were compared with published measurements on 103 pairs, whatever face was measured, and the conduction offsets on 40, many of them derived from measured gaps. They were 0.91 and 0.93 eV off (root mean square). Half of the valence offsets were within 0.38 eV, but 19 missed by over 1 eV, and the worst by 3.9 eV. Sorted afterwards, those with a face that is said to be made neutral by a partly filled plane, or with a warning of a field, did no better than predicting no change, and those with a gap of over 6 eV were about 1.2 eV off. The work and the dipole are unchecked. About a fifth of the library was added after this comparison: most of its magnets, ordered alloys and semimetals, every crystal of over 24 atoms, and those with Pr, Nd or a noble gas.", "properties": {"valence offset": {"bar": "missed, with a mean error in a change of 0.92 eV, against a bar of 0.35 and 1.76 for predicting no change", "least_change_taken_as_resolved": "0.95 eV"}, "conduction offset": {"bar": "missed, with a mean error in a change of 0.70 eV, against a bar of 0.35 and 1.42 for predicting no change", "least_change_taken_as_resolved": "0.95 eV"}}}, "known_limit": "Our DFT code often warns that a k-mesh, which is shifted off Γ, lacks the crystal's symmetry. For 107 bulk crystals with that warning, the HSE06 gaps were within 0.1 eV of VASP's. Its effect on the slabs is untested.", "warnings": ["Zn₂SnO₄ is a small ordered cell, which stands for a crystal whose mixed atoms are usually disordered. Its gap and band edges may differ from a random one's by a few tenths of an eV.", "AlInAs₂ is a small ordered cell, which stands for a crystal whose mixed atoms are usually disordered. Its gap and band edges may differ from a random one's by a few tenths of an eV.", "Nothing tests how far the two crystals would react in time, or whether this interface could be grown. Other faces, endings or oxygen contents can give very different values."], "substrate": {"formula": "Zn2SnO4", "space_group": "Imma", "lattice_lengths_A": [5.984, 6.236, 8.66], "face": "(010)", "cells_in_the_ending": 1, "outer_planes_before_relaxing": "Sn₂O₄, Zn₄O₄ at 1.7 Å", "on_the_relaxed_bare_face": "each element's outermost atom lies at a depth of 0.0 Å for O, 0.2 Å for Sn and 1.5 Å for Zn", "hse06_gap_eV": 2.82, "r2scan_rvv10_gap_without_spin_orbit_coupling_eV": 1.53, "spin_orbit_coupling_included": true, "bare_ionisation_energy_eV": 7.07, "bare_electron_affinity_eV": 4.26}, "film": {"formula": "AlInAs2", "space_group": "P-4m2", "lattice_lengths_A": [4.14, 4.14, 5.898], "face": "(112)", "cells_in_the_ending": 1, "outer_planes_before_relaxing": "AlInAs₂, AlInAs₂ at 2.2 Å", "on_the_relaxed_bare_face": "each element's outermost atom lies at a depth of 0.0 Å for As, 0.7 Å for In and 0.8 Å for Al", "note": "The lattice lengths are the unstrained crystal's, and the bare levels the strained film's.", "hse06_gap_eV": 1.4, "r2scan_rvv10_gap_without_spin_orbit_coupling_eV": 1.22, "spin_orbit_coupling_included": true, "bare_ionisation_energy_eV": 5.45, "bare_electron_affinity_eV": 4.05}, "fit": "1 cell of AlInAs₂(112) on 1 of Zn₂SnO₄(010), with [1-10] along [100], in 51.8 Å² and 156 atoms; the film is strained by +4.2% and +2.2% in the plane and −1.8% along its normal", "values": {"valence_offset_eV": 2.15, "conduction_offset_eV": 0.74, "work_of_separation_J_per_m2": 2.11, "shortest_distance_across_A": 1.78, "interface_dipole_eV": 0.53, "alignment": "staggered (type II), with the lower conduction edge in Zn₂SnO₄ and the higher valence edge in AlInAs₂"}, "standard_errors": {}, "definitions": {"valence_offset_eV": "The film's valence edge less the substrate's.", "conduction_offset_eV": "The film's conduction edge less the substrate's.", "work_of_separation_J_per_m2": "The energy to part the interface into two relaxed slabs, with the film still strained.", "shortest_distance_across_A": "The shortest distance between an atom of the substrate and one of the film.", "interface_dipole_eV": "How far joining raises the film's levels against the substrate's, from where a common vacuum level puts them."}, "search": ["the learned potential PET-MAD, with D3's dispersion, relaxed 32 placings of 2 pairs of endings, and has a work of separation of 2.07 J/m² for this one", "Zn₂SnO₄ ends, before relaxing and in one cell of its face, in Sn₂O₄, Zn₄O₄ at 1.7 Å", "AlInAs₂ ends, before relaxing and in one cell of its face, in AlInAs₂, AlInAs₂ at 2.2 Å", "Zn₂SnO₄'s indices are on its ordered cell's axes, and its (010) is the (110) face of its parent spinel", "AlInAs₂'s indices are on its ordered cell's axes, and its (112) is the (110) face of its parent zincblende"], "other_endings": ["in the same DFT with Zn₂SnO₄ ending in Zn₄O₄, Sn₂O₄ at 1.6 Å, which ranks 0.81 J/m² behind: valence offset +1.99 eV, conduction offset +0.57 eV, dipole +0.30 eV and work of separation 1.30 J/m², with a bare ionisation energy of 7.14 eV for Zn₂SnO₄ and Al–O nearest across (its joined cell's furthest atom, of Zn, moved 0.70 Å)"], "bonding": "shortest distance across 1.78 Å (Al–O, the film's atom first); contacts within 1.17 times their covalent radii and 0.7 Å of both atoms' shortest: Al–O 3.9 per nm² at 1.78–1.85 Å, In–O 3.9 per nm² at 2.18–2.32 Å, As–Sn 3.9 per nm² at 2.50–2.61 Å", "structure": {"cell_A": [[5.984, 0.0, 0.0], [0.0, 8.66, 0.0], [0.0, 0.0, 60.48]], "symbols": "Zn Zn Zn Zn O O O O O O Sn Sn O O Zn Zn Zn Zn O O O O O O Sn Sn O O Zn Zn Zn Zn O O O O O O Sn Sn O O Zn Zn Zn Zn O O O O O O Sn Sn O O Zn Zn Zn Zn O O O O O O Sn Sn O O Zn Zn Zn Zn O O O O O O Sn Sn O O Zn Zn Zn Zn O O O O O O Sn Sn O O Zn Zn Zn Zn O O O O O O Sn Sn O O As In Al As As In Al As As In Al As As In Al As As In Al As As In Al As As In Al As As In Al As As In Al As As In Al As As In Al As", "substrate_atoms": 112, "positions_from_the_learned_potential_A": [[1.5, 6.5, 7.55], [4.49, 6.49, 7.55], [0.0, 3.57, 7.75], [2.99, 0.75, 7.75], [1.45, 8.42, 7.32], [1.54, 4.57, 7.32], [4.53, 8.42, 7.32], [4.45, 4.57, 7.32], [2.99, 6.36, 8.87], [0.0, 6.63, 8.87], [2.99, 4.29, 8.71], [0.0, 0.03, 8.71], [2.99, 2.26, 8.89], [5.98, 2.07, 8.89], [4.49, 2.16, 10.41], [1.5, 2.16, 10.41], [2.99, 7.51, 10.44], [0.0, 5.48, 10.44], [4.38, 4.27, 10.36], [4.59, 0.06, 10.35], [1.6, 4.27, 10.35], [1.39, 0.06, 10.35], [5.98, 2.04, 11.83], [2.99, 2.29, 11.83], [0.0, 0.0, 11.91], [2.99, 4.33, 11.91], [0.0, 6.62, 12.02], [2.99, 6.37, 12.02], [1.5, 6.49, 13.47], [4.49, 6.49, 13.47], [0.0, 3.11, 13.47], [2.99, 1.22, 13.47], [1.4, 8.65, 13.47], [1.59, 4.34, 13.47], [4.59, 8.65, 13.47], [4.39, 4.34, 13.47], [2.99, 6.37, 14.93], [5.98, 6.62, 14.93], [2.99, 4.33, 15.03], [5.98, 0.0, 15.03], [2.99, 2.29, 15.14], [5.98, 2.04, 15.14], [4.49, 2.16, 16.59], [1.5, 2.16, 16.59], [2.99, 7.44, 16.59], [0.0, 5.55, 16.59], [4.39, 4.32, 16.59], [4.59, 0.01, 16.59], [1.59, 4.32, 16.59], [1.4, 0.01, 16.59], [0.0, 2.04, 18.04], [2.99, 2.29, 18.04], [0.0, 0.0, 18.15], [2.99, 4.33, 18.15], [5.98, 6.62, 18.26], [2.99, 6.37, 18.26], [1.5, 6.49, 19.71], [4.49, 6.49, 19.71], [5.98, 3.11, 19.71], [2.99, 1.22, 19.71], [1.4, 8.65, 19.71], [1.59, 4.34, 19.71], [4.59, 8.65, 19.71], [4.39, 4.34, 19.71], [2.99, 6.37, 21.16], [5.98, 6.62, 21.16], [2.99, 4.33, 21.27], [0.0, 0.0, 21.27], [2.99, 2.29, 21.37], [0.0, 2.04, 21.37], [4.49, 2.16, 22.83], [1.5, 2.16, 22.83], [2.99, 7.44, 22.83], [0.0, 5.55, 22.83], [4.39, 4.32, 22.83], [4.59, 0.01, 22.83], [1.59, 4.32, 22.83], [1.4, 0.01, 22.83], [0.0, 2.04, 24.28], [2.99, 2.29, 24.28], [0.0, 0.0, 24.39], [2.99, 4.33, 24.39], [0.0, 6.62, 24.49], [2.99, 6.37, 24.49], [1.47, 6.49, 25.92], [4.49, 6.49, 25.91], [5.98, 3.1, 25.94], [2.98, 1.19, 25.89], [1.37, 8.66, 25.99], [1.58, 4.33, 25.94], [4.58, 8.65, 25.92], [4.39, 4.34, 25.95], [2.96, 6.35, 27.33], [5.97, 6.6, 27.43], [2.98, 4.34, 27.48], [5.93, 8.64, 27.54], [2.99, 2.31, 27.53], [0.0, 2.06, 27.67], [4.45, 2.05, 29.0], [1.56, 2.12, 28.91], [3.07, 7.49, 28.9], [5.83, 5.62, 29.11], [4.28, 4.36, 29.13], [4.48, 0.07, 28.88], [1.44, 4.29, 29.04], [1.41, 0.07, 29.09], [5.53, 1.43, 31.05], [2.99, 2.32, 30.42], [0.76, 8.46, 30.99], [2.74, 4.5, 30.56], [5.74, 6.73, 30.82], [2.8, 6.52, 30.56], [2.74, 4.6, 53.16], [3.82, 2.29, 52.46], [3.86, 6.67, 52.39], [2.57, 0.01, 53.02], [5.81, 6.73, 50.94], [1.26, 4.48, 50.96], [1.28, 0.13, 50.92], [5.82, 2.21, 50.78], [2.79, 0.23, 48.92], [4.21, 6.61, 48.8], [4.27, 2.29, 48.81], [2.78, 4.35, 48.77], [5.8, 2.37, 46.86], [1.24, 0.11, 46.79], [1.28, 4.44, 46.79], [5.8, 6.5, 46.71], [2.8, 4.52, 44.82], [4.24, 2.26, 44.75], [4.28, 6.58, 44.75], [2.81, 8.65, 44.67], [5.8, 6.67, 42.78], [1.24, 4.4, 42.71], [1.28, 0.07, 42.71], [5.8, 2.14, 42.63], [2.8, 0.16, 40.74], [4.24, 6.55, 40.66], [4.28, 2.22, 40.67], [2.81, 4.28, 40.59], [5.8, 2.31, 38.7], [1.24, 0.04, 38.62], [1.28, 4.37, 38.63], [5.8, 6.43, 38.55], [2.79, 4.45, 36.67], [4.29, 2.22, 36.53], [4.27, 6.49, 36.56], [2.88, 8.59, 36.57], [5.8, 6.64, 34.58], [1.15, 4.26, 34.58], [1.2, 0.05, 34.8], [5.73, 2.0, 34.36], [2.62, 0.08, 32.79], [4.21, 6.64, 32.36], [4.03, 1.9, 31.86], [3.36, 4.14, 32.96]], "relaxed_positions_A": [[1.5, 6.5, 7.55], [4.49, 6.49, 7.55], [0.0, 3.57, 7.75], [2.99, 0.75, 7.75], [1.45, 8.42, 7.32], [1.54, 4.57, 7.32], [4.53, 8.42, 7.32], [4.45, 4.57, 7.32], [2.99, 6.36, 8.87], [0.0, 6.63, 8.87], [2.99, 4.29, 8.71], [0.0, 0.03, 8.71], [2.99, 2.26, 8.89], [5.98, 2.07, 8.89], [4.49, 2.16, 10.41], [1.5, 2.16, 10.41], [2.99, 7.51, 10.44], [0.0, 5.48, 10.44], [4.38, 4.27, 10.36], [4.59, 0.06, 10.35], [1.6, 4.27, 10.35], [1.39, 0.06, 10.35], [5.98, 2.04, 11.83], [2.99, 2.29, 11.83], [0.0, 0.0, 11.91], [2.99, 4.33, 11.91], [0.0, 6.62, 12.02], [2.99, 6.37, 12.02], [1.5, 6.49, 13.47], [4.49, 6.49, 13.47], [0.0, 3.11, 13.47], [2.99, 1.22, 13.47], [1.4, 8.65, 13.47], [1.59, 4.34, 13.47], [4.59, 8.65, 13.47], [4.39, 4.34, 13.47], [2.99, 6.37, 14.93], [5.98, 6.62, 14.93], [2.99, 4.33, 15.03], [5.98, 0.0, 15.03], [2.99, 2.29, 15.14], [5.98, 2.04, 15.14], [4.49, 2.16, 16.59], [1.5, 2.16, 16.59], [2.99, 7.44, 16.59], [0.0, 5.55, 16.59], [4.39, 4.32, 16.59], [4.59, 0.01, 16.59], [1.59, 4.32, 16.59], [1.4, 0.01, 16.59], [0.0, 2.04, 18.04], [2.99, 2.29, 18.04], [0.0, 0.0, 18.15], [2.99, 4.33, 18.15], [5.98, 6.62, 18.26], [2.99, 6.37, 18.26], [1.5, 6.49, 19.71], [4.49, 6.49, 19.71], [5.98, 3.11, 19.71], [2.99, 1.22, 19.71], [1.4, 8.65, 19.71], [1.59, 4.34, 19.71], [4.59, 8.65, 19.71], [4.39, 4.34, 19.71], [2.99, 6.37, 21.16], [5.98, 6.62, 21.16], [2.99, 4.33, 21.27], [0.0, 0.0, 21.27], [2.99, 2.29, 21.37], [0.0, 2.04, 21.37], [4.49, 2.16, 22.83], [1.5, 2.16, 22.83], [2.99, 7.44, 22.83], [0.0, 5.55, 22.83], [4.39, 4.32, 22.83], [4.59, 0.01, 22.83], [1.59, 4.32, 22.83], [1.4, 0.01, 22.83], [0.0, 2.04, 24.28], [2.99, 2.29, 24.28], [0.0, 0.0, 24.39], [2.99, 4.33, 24.39], [0.0, 6.62, 24.49], [2.99, 6.37, 24.49], [1.47, 6.49, 25.93], [4.49, 6.49, 25.93], [5.98, 3.1, 25.96], [2.99, 1.18, 25.91], [1.36, 8.66, 25.98], [1.58, 4.33, 25.93], [4.58, 8.65, 25.9], [4.39, 4.33, 25.95], [2.96, 6.34, 27.32], [5.97, 6.61, 27.42], [2.97, 4.33, 27.49], [5.93, 8.65, 27.54], [3.0, 2.31, 27.53], [0.01, 2.06, 27.67], [4.46, 2.04, 29.03], [1.58, 2.1, 28.93], [3.06, 7.48, 28.9], [5.83, 5.62, 29.11], [4.27, 4.38, 29.12], [4.45, 0.07, 28.85], [1.43, 4.28, 29.02], [1.39, 0.07, 29.08], [5.54, 1.42, 31.01], [3.01, 2.34, 30.42], [0.77, 8.43, 30.99], [2.73, 4.5, 30.56], [5.71, 6.73, 30.8], [2.75, 6.52, 30.53], [2.73, 4.6, 53.16], [3.81, 2.28, 52.45], [3.84, 6.66, 52.39], [2.55, 0.0, 53.01], [5.8, 6.72, 50.93], [1.25, 4.47, 50.95], [1.26, 0.13, 50.91], [5.8, 2.2, 50.77], [2.78, 0.22, 48.91], [4.2, 6.6, 48.79], [4.26, 2.28, 48.8], [2.76, 4.34, 48.76], [5.78, 2.37, 46.86], [1.23, 0.1, 46.78], [1.27, 4.43, 46.78], [5.79, 6.49, 46.7], [2.79, 4.51, 44.82], [4.22, 2.25, 44.74], [4.26, 6.58, 44.74], [2.79, 8.64, 44.66], [5.78, 6.66, 42.78], [1.23, 4.4, 42.7], [1.27, 0.07, 42.7], [5.79, 2.13, 42.62], [2.79, 0.15, 40.74], [4.22, 6.55, 40.66], [4.26, 2.21, 40.66], [2.79, 4.28, 40.58], [5.78, 2.3, 38.69], [1.23, 0.03, 38.62], [1.27, 4.36, 38.62], [5.79, 6.43, 38.54], [2.76, 4.45, 36.64], [4.27, 2.23, 36.53], [4.27, 6.49, 36.55], [2.88, 8.6, 36.57], [5.8, 6.65, 34.55], [1.12, 4.27, 34.55], [1.2, 0.06, 34.8], [5.7, 2.0, 34.33], [2.63, 0.11, 32.79], [4.18, 6.66, 32.36], [4.07, 1.91, 31.88], [3.35, 4.16, 32.97]], "largest_force_eV_per_A": 0.075}, "run_times": ["structure search with the learned potential PET-MAD and D3 (156 atoms): 446 s on 16 vCPUs (AMD EPYC).", "r²SCAN+rVV10 potentials and edges of a bulk crystal in our DFT code, 2 runs (4 to 14 atoms): 4 to 10 s each on 16 vCPUs (AMD EPYC).", "HSE06 band edges of a bulk crystal in our DFT code, 2 runs (4 to 14 atoms): 7 to 15 s each on 16 vCPUs (AMD EPYC).", "r²SCAN+rVV10 relaxation of a slab in our DFT code, 5 runs (44 to 156 atoms): 66 to 906 s each on 16 vCPUs (Intel Xeon).", "r²SCAN+rVV10 single point of a slab in our DFT code, 5 runs (44 to 156 atoms): 36 to 786 s each on 16 vCPUs (AMD EPYC, Intel Xeon)."]}